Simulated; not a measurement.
{"material": "I4/mmm Sr₄P₂O(101) on R3c LiTaO₃(11-20)", "family": "junctions of semiconductors and insulators", "design": {"substrate": "LiTaO3", "film": "Sr4P2O", "fit": 1}, "method": "One abrupt interface between two stoichiometric slabs in vacuum, at 0 K, with the film strained to the substrate. Indices are on the axes of each space group's standard setting. Each crystal was relaxed beforehand in r²SCAN+rVV10 in VASP. The learned potential PET-MAD ranked its faces and endings, and with D3 chose the arrangement, and but for magnetic metals and some other magnets set the film's thinning and inner displacements and each slab's far face, which DFT holds as they are. r²SCAN+rVV10 in our DFT code (PAW, 480 eV, dipole correction) relaxed up to 6 Å on each side of the interface, and the same atoms of each slab alone, for up to three pairs of endings. The values are those of the pair with the highest work of separation less the cost of its two cuts, which is the potential's less what the bare slabs gain in DFT. Band edges are those of the unstrained bulk crystals in HSE06, plus any spin–orbit shift from r²SCAN in VASP, lined up by the atoms' potentials in each slab's middle, and followed to the interface along any field there.", "check_against_measurements": {"summary": "The valence offsets were compared with published measurements on 103 pairs, whatever face was measured, and the conduction offsets on 40, many of them derived from measured gaps. They were 0.91 and 0.93 eV off (root mean square). Half of the valence offsets were within 0.38 eV, but 19 missed by over 1 eV, and the worst by 3.9 eV. Sorted afterwards, those with a face that is said to be made neutral by a partly filled plane, or with a warning of a field, did no better than predicting no change, and those with a gap of over 6 eV were about 1.2 eV off. The work and the dipole are unchecked. About a fifth of the library was added after this comparison: most of its magnets, ordered alloys and semimetals, every crystal of over 24 atoms, and those with Pr, Nd or a noble gas.", "properties": {"valence offset": {"bar": "missed, with a mean error in a change of 0.92 eV, against a bar of 0.35 and 1.76 for predicting no change", "least_change_taken_as_resolved": "0.95 eV"}, "conduction offset": {"bar": "missed, with a mean error in a change of 0.70 eV, against a bar of 0.35 and 1.42 for predicting no change", "least_change_taken_as_resolved": "0.95 eV"}}}, "known_limit": "Our DFT code often warns that a k-mesh, which is shifted off Γ, lacks the crystal's symmetry. For 107 bulk crystals with that warning, the HSE06 gaps were within 0.1 eV of VASP's. Its effect on the slabs is untested.", "warnings": ["Nothing tests how far the two crystals would react in time, or whether this interface could be grown. Other faces, endings or oxygen contents can give very different values."], "caution": "Some of these results are doubtful; see the notes after them.", "substrate": {"formula": "LiTaO3", "space_group": "R3c", "lattice_lengths_A": [5.113, 5.113, 13.757], "face": "(11-20)", "cells_in_the_ending": 1, "outer_planes_before_relaxing": "O, O at 0.7 Å, O at 1.0 Å, Li₂Ta₂ at 1.6 Å (the cut goes through a plane of O₃, and leaves it partly filled, with O)", "on_the_relaxed_bare_face": "each element's outermost atom lies at a depth of 0.0 Å for O, 1.1 Å for Ta and 1.4 Å for Li", "hse06_gap_eV": 5.24, "r2scan_rvv10_gap_without_spin_orbit_coupling_eV": 4.32, "spin_orbit_coupling_included": true, "bare_ionisation_energy_eV": 9.06, "bare_electron_affinity_eV": 3.82}, "film": {"formula": "Sr4P2O", "space_group": "I4/mmm", "lattice_lengths_A": [4.796, 4.796, 15.947], "face": "(101)", "cells_in_the_ending": 1, "outer_planes_before_relaxing": "SrO, Sr at 0.8 Å, P at 1.7 Å, Sr at 2.3 Å", "on_the_relaxed_bare_face": "each element's outermost atom lies at a depth of 0.0 Å for Sr, 0.1 Å for O and 1.8 Å for P", "note": "The lattice lengths are the unstrained crystal's, and the bare levels the strained film's.", "hse06_gap_eV": 1.91, "r2scan_rvv10_gap_without_spin_orbit_coupling_eV": 1.52, "spin_orbit_coupling_included": true, "bare_ionisation_energy_eV": 2.84, "bare_electron_affinity_eV": 0.94}, "fit": "2 cells of Sr₄P₂O(101) on 2 of LiTaO₃(11-20), with [11-1] along [1-100], in 81.2 Å² and 230 atoms; the film is strained by +2.7% and −1.0% in the plane and −0.2% along its normal", "values": {"valence_offset_eV": 3.57, "conduction_offset_eV": 0.23, "work_of_separation_J_per_m2": 1.74, "shortest_distance_across_A": 1.9, "interface_dipole_eV": -2.65, "alignment": "staggered (type II), with the lower conduction edge in LiTaO₃ and the higher valence edge in Sr₄P₂O"}, "standard_errors": {}, "definitions": {"valence_offset_eV": "The film's valence edge less the substrate's.", "conduction_offset_eV": "The film's conduction edge less the substrate's.", "work_of_separation_J_per_m2": "The energy to part the interface into two relaxed slabs, with the film still strained.", "shortest_distance_across_A": "The shortest distance between an atom of the substrate and one of the film.", "interface_dipole_eV": "How far joining raises the film's levels against the substrate's, from where a common vacuum level puts them."}, "search": ["the learned potential PET-MAD, with D3's dispersion, relaxed 64 placings of 4 pairs of endings, and has a work of separation of 1.80 J/m² for this one", "LiTaO₃ ends, before relaxing and in one cell of its face, in O, O at 0.7 Å, O at 1.0 Å, Li₂Ta₂ at 1.6 Å (the cut goes through a plane of O₃, and leaves it partly filled, with O)", "Sr₄P₂O ends, before relaxing and in one cell of its face, in SrO, Sr at 0.8 Å, P at 1.7 Å, Sr at 2.3 Å"], "other_endings": ["in the same DFT with LiTaO₃ ending in O₂, O at 0.3 Å, Li₂Ta₂ at 1.0 Å, O₂ at 1.8 Å and Sr₄P₂O ending in Sr, P at 0.9 Å, Sr at 1.5 Å, P at 2.1 Å, which ranks 0.34 J/m² behind: valence offset +2.96 eV, conduction offset −0.38 eV, dipole −2.00 eV and work of separation 1.41 J/m², with a bare ionisation energy of 8.13 eV for LiTaO₃, a bare ionisation energy of 3.17 eV for Sr₄P₂O and Sr–O nearest across (its joined cell's furthest atom, of O, moved 2.25 Å; less sure, for a field in a slab, a rearranged joined cell, a rearranged bare slab and the start of a reaction or of mixing)", "in the same DFT with LiTaO₃ ending in O₂, O at 0.3 Å, Li₂Ta₂ at 1.0 Å, O₂ at 1.8 Å, which ranks 0.40 J/m² behind: valence offset +3.78 eV, conduction offset +0.44 eV, dipole −1.51 eV and work of separation 1.36 J/m², with a bare ionisation energy of 8.13 eV for LiTaO₃ and O–Ta nearest across (its joined cell's furthest atom, of O, moved 1.65 Å; less sure, for a rearranged joined cell, a rearranged bare slab and the start of a reaction or of mixing)"], "bonding": "shortest distance across 1.90 Å (O–Ta, the film's atom first); contacts within 1.17 times their covalent radii and 0.7 Å of both atoms' shortest: O–Ta 2.5 per nm² at 1.90–1.93 Å, O–Li 1.2 per nm² at 2.01 Å, Sr–O 11.1 per nm² at 2.32–2.71 Å, Sr–Li 1.2 per nm² at 2.94 Å", "structure": {"cell_A": [[-4.793, 7.446, 0.0], [-6.114, -7.446, 0.0], [0.0, 0.0, 56.0]], "symbols": "O O O Li Li Ta Ta O O O O O O Li Li Ta Ta O O O O O O Li Li Ta Ta O O O O O O Li Li Ta Ta O O O O O O Li Li Ta Ta O O O O O O Li Li Ta Ta O O O O O O Li Li Ta Ta O O O O O O Li Li Ta Ta O O O O O O Li Li Ta Ta O O O O O O Li Li Ta Ta O O O O O O Li Li Ta Ta O O O O O O Li Li Ta Ta O O O O O O Li Li Ta Ta O O O O O O Li Li Ta Ta O O O O O O Li Li Ta Ta O O O O O O Li Li Ta Ta O O O Sr P Sr P Sr Sr O Sr P Sr P Sr Sr O Sr P Sr P Sr Sr O Sr P Sr P Sr Sr O Sr P Sr P Sr Sr O Sr P Sr P Sr Sr O Sr P Sr P Sr Sr O Sr P Sr P Sr Sr O Sr P Sr P Sr Sr O Sr P Sr P Sr Sr O", "substrate_atoms": 160, "positions_from_the_learned_potential_A": [[-3.73, 5.27, 6.54], [-4.06, 1.2, 7.03], [-6.53, -3.99, 7.26], [-8.45, -3.74, 7.99], [-2.75, 0.15, 7.95], [-5.69, -2.24, 7.71], [-6.19, -5.82, 7.92], [-6.24, -0.31, 7.85], [-2.05, 1.91, 8.84], [-3.89, 4.67, 9.08], [-7.27, -2.59, 9.4], [-4.8, 1.93, 9.61], [-8.82, -0.29, 9.85], [-5.3, 0.05, 10.69], [-5.15, 3.82, 10.47], [-2.89, 1.63, 10.5], [-8.67, -2.09, 10.51], [-2.91, 3.41, 11.16], [-4.42, 5.7, 11.45], [-1.4, 1.0, 11.5], [-4.14, 1.03, 12.07], [-7.8, -1.74, 12.16], [-6.33, -4.02, 12.43], [-8.48, -3.7, 13.08], [-2.69, 0.02, 13.08], [-5.98, -2.09, 13.08], [-6.31, -5.82, 13.08], [-6.0, -0.29, 13.73], [-2.01, 1.98, 13.99], [-3.79, 4.75, 14.07], [-7.18, -2.69, 14.64], [-4.74, 1.98, 14.73], [-8.73, -0.29, 14.98], [-5.42, 0.02, 15.64], [-5.09, 3.74, 15.64], [-2.92, 1.63, 15.64], [-8.71, -2.09, 15.64], [-2.94, 3.43, 16.29], [-4.41, 5.71, 16.55], [-1.4, 1.03, 16.63], [-4.12, 1.03, 17.2], [-7.79, -1.74, 17.28], [-6.33, -4.02, 17.54], [-8.48, -3.7, 18.19], [-2.69, 0.02, 18.19], [-5.98, -2.09, 18.19], [-6.31, -5.82, 18.19], [-6.0, -0.29, 18.85], [-2.01, 1.98, 19.1], [-3.79, 4.75, 19.19], [-7.18, -2.69, 19.76], [-4.74, 1.98, 19.84], [-8.73, -0.29, 20.1], [-5.42, 0.02, 20.75], [-5.09, 3.74, 20.75], [-2.92, 1.63, 20.75], [-8.71, -2.09, 20.75], [-2.94, 3.43, 21.4], [-4.39, 5.71, 21.71], [-1.42, 1.05, 21.82], [-4.11, 1.0, 22.32], [-7.82, -1.77, 22.44], [-6.4, -4.03, 22.77], [-2.45, 3.68, 23.36], [-2.7, 0.07, 23.41], [-5.98, -2.1, 23.24], [-6.37, -5.84, 23.39], [-6.0, -0.31, 23.85], [-2.0, 1.94, 24.43], [-3.85, 4.84, 24.46], [-7.17, -2.6, 25.0], [-4.79, 1.91, 24.95], [-9.25, -0.44, 26.04], [-5.29, 0.11, 25.49], [-5.14, 3.66, 25.65], [-3.01, 1.61, 26.18], [-8.62, -2.25, 26.08], [-3.35, 3.5, 26.58], [-1.37, 1.35, 27.11], [-7.75, -2.3, 27.76], [-4.39, -2.17, 6.54], [-9.51, 1.2, 7.03], [-5.87, 3.45, 7.26], [-7.78, 3.71, 7.99], [-8.21, 0.15, 7.95], [-5.03, 5.21, 7.71], [-5.53, 1.62, 7.92], [-0.79, -0.31, 7.85], [-7.51, 1.91, 8.84], [-4.55, -2.78, 9.08], [-6.61, 4.86, 9.4], [-5.46, -5.52, 9.61], [-3.37, -0.29, 9.85], [-10.76, 0.05, 10.69], [-5.81, -3.63, 10.47], [-8.34, 1.63, 10.5], [-3.22, -2.09, 10.51], [-3.57, -4.04, 11.16], [-5.08, -1.74, 11.45], [-6.85, 1.0, 11.5], [-9.6, 1.03, 12.07], [-2.34, -1.74, 12.16], [-5.67, 3.43, 12.43], [-7.82, 3.74, 13.08], [-8.15, 0.02, 13.08], [-5.32, 5.35, 13.08], [-5.65, 1.63, 13.08], [-0.55, -0.29, 13.73], [-7.46, 1.98, 13.99], [-4.45, -2.69, 14.07], [-6.52, 4.75, 14.64], [-5.4, -5.46, 14.73], [-3.27, -0.29, 14.98], [-10.87, 0.02, 15.64], [-5.75, -3.7, 15.64], [-8.38, 1.63, 15.64], [-3.25, -2.09, 15.64], [-3.6, -4.02, 16.29], [-5.07, -1.74, 16.55], [-6.85, 1.03, 16.63], [-9.58, 1.03, 17.2], [-2.34, -1.74, 17.28], [-5.67, 3.43, 17.54], [-7.82, 3.74, 18.19], [-8.15, 0.02, 18.19], [-5.32, 5.35, 18.19], [-5.65, 1.63, 18.19], [-0.55, -0.29, 18.85], [-7.46, 1.98, 19.1], [-4.45, -2.69, 19.19], [-6.52, 4.75, 19.76], [-5.4, -5.46, 19.84], [-3.27, -0.29, 20.1], [-10.87, 0.02, 20.75], [-5.75, -3.7, 20.75], [-8.38, 1.63, 20.75], [-3.25, -2.09, 20.75], [-3.6, -4.02, 21.4], [-5.1, -1.77, 21.63], [-6.84, 1.01, 21.72], [-9.61, 1.06, 22.36], [-2.34, -1.72, 22.4], [-5.62, 3.42, 22.63], [-3.05, -3.69, 23.32], [-8.04, 0.06, 23.04], [-5.33, 5.37, 23.34], [-5.62, 1.64, 23.25], [-0.61, -0.31, 24.04], [-7.54, 1.81, 24.11], [-4.5, -2.71, 24.3], [-6.58, 4.62, 24.75], [-5.38, -5.56, 25.08], [-3.36, -0.29, 25.38], [-0.17, 0.25, 25.9], [-5.57, -3.63, 25.59], [-8.25, 1.43, 25.79], [-3.22, -2.13, 25.9], [-8.01, 3.12, 26.53], [-6.81, 0.5, 26.42], [-2.06, -1.81, 27.3], [-6.93, 0.33, 49.46], [-8.99, 2.14, 48.82], [-4.13, -2.25, 48.87], [-7.47, -2.39, 48.03], [-6.63, 3.25, 46.9], [-5.47, -4.23, 46.33], [-3.96, -2.35, 46.39], [-5.87, -0.66, 45.56], [-8.1, 1.38, 44.66], [-3.38, -2.87, 44.03], [-6.52, -3.4, 43.4], [-5.62, 2.32, 42.55], [-4.39, -5.19, 41.74], [-2.86, -3.33, 41.74], [-4.88, -1.53, 40.94], [-7.05, 0.45, 40.08], [-7.13, 3.65, 39.45], [-5.47, -4.32, 38.82], [-4.58, 1.39, 37.96], [-8.13, 1.33, 37.16], [-6.6, 3.19, 37.16], [-3.84, -2.45, 36.35], [-6.0, -0.47, 35.5], [-6.08, 2.72, 34.87], [-4.42, -5.25, 34.24], [-6.58, -3.26, 33.38], [-6.99, 0.32, 32.32], [-5.42, 2.12, 32.58], [-2.83, -3.38, 32.14], [-4.88, -1.51, 30.94], [-4.79, 2.12, 30.04], [-8.48, 1.27, 29.78], [-3.06, -3.45, 28.79], [-5.95, -0.62, 28.24], [-4.02, 1.0, 27.72], [-3.88, 4.05, 49.46], [-5.93, 5.87, 48.82], [-1.07, 1.47, 48.87], [-4.41, 1.33, 48.03], [-9.69, -0.47, 46.9], [-2.41, -0.51, 46.33], [-0.91, 1.37, 46.39], [-2.81, 3.06, 45.56], [-5.04, 5.1, 44.66], [-6.44, -6.59, 44.03], [-3.46, 0.33, 43.4], [-8.68, -1.41, 42.55], [-1.33, -1.47, 41.74], [-5.92, -7.05, 41.74], [-1.83, 2.2, 40.94], [-3.99, 4.18, 40.08], [-10.19, -0.07, 39.45], [-2.42, -0.6, 38.82], [-7.63, -2.33, 37.96], [-5.08, 5.05, 37.16], [-9.66, -0.53, 37.16], [-6.89, -6.18, 36.35], [-2.94, 3.25, 35.5], [-9.14, -1.0, 34.87], [-1.37, -1.53, 34.24], [-3.53, 0.46, 33.38], [-3.99, 4.08, 32.7], [-8.62, -1.46, 32.54], [-5.82, -7.06, 31.96], [-1.92, 2.34, 31.07], [-8.67, -1.85, 30.02], [-5.42, 5.03, 30.28], [-2.1, -0.13, 29.02], [-6.42, -4.42, 28.6], [-4.79, -2.4, 27.02]], "relaxed_positions_A": [[-3.73, 5.27, 6.54], [-4.06, 1.2, 7.03], [-6.53, -3.99, 7.26], [-8.45, -3.74, 7.99], [-2.75, 0.15, 7.95], [-5.69, -2.24, 7.71], [-6.19, -5.82, 7.92], [-6.24, -0.31, 7.85], [-2.05, 1.91, 8.84], [-3.89, 4.67, 9.08], [-7.27, -2.59, 9.4], [-4.8, 1.93, 9.61], [-8.82, -0.29, 9.85], [-5.3, 0.05, 10.69], [-5.15, 3.82, 10.47], [-2.89, 1.63, 10.5], [-8.67, -2.09, 10.51], [-2.91, 3.41, 11.16], [-4.42, 5.7, 11.45], [-1.4, 1.0, 11.5], [-4.14, 1.03, 12.07], [-7.8, -1.74, 12.16], [-6.33, -4.02, 12.43], [-8.48, -3.7, 13.08], [-2.69, 0.02, 13.08], [-5.98, -2.09, 13.08], [-6.31, -5.82, 13.08], [-6.0, -0.29, 13.73], [-2.01, 1.98, 13.99], [-3.79, 4.75, 14.07], [-7.18, -2.69, 14.64], [-4.74, 1.98, 14.73], [-8.73, -0.29, 14.98], [-5.42, 0.02, 15.64], [-5.09, 3.74, 15.64], [-2.92, 1.63, 15.64], [-8.71, -2.09, 15.64], [-2.94, 3.43, 16.29], [-4.41, 5.71, 16.55], [-1.4, 1.03, 16.63], [-4.12, 1.03, 17.2], [-7.79, -1.74, 17.28], [-6.33, -4.02, 17.54], [-8.48, -3.7, 18.19], [-2.69, 0.02, 18.19], [-5.98, -2.09, 18.19], [-6.31, -5.82, 18.19], [-6.0, -0.29, 18.85], [-2.01, 1.98, 19.1], [-3.79, 4.75, 19.19], [-7.18, -2.69, 19.76], [-4.74, 1.98, 19.84], [-8.73, -0.29, 20.1], [-5.42, 0.02, 20.75], [-5.09, 3.74, 20.75], [-2.92, 1.63, 20.75], [-8.71, -2.09, 20.75], [-2.94, 3.43, 21.4], [-4.4, 5.7, 21.68], [-1.42, 1.06, 21.8], [-4.11, 1.01, 22.31], [-7.81, -1.76, 22.41], [-6.38, -4.03, 22.74], [-2.44, 3.68, 23.37], [-2.71, 0.08, 23.41], [-5.96, -2.11, 23.25], [-6.37, -5.83, 23.41], [-5.98, -0.31, 23.83], [-1.97, 1.96, 24.4], [-3.81, 4.85, 24.41], [-7.15, -2.6, 24.98], [-4.78, 1.92, 24.93], [-9.24, -0.45, 26.04], [-5.26, 0.09, 25.49], [-5.14, 3.66, 25.67], [-3.0, 1.61, 26.2], [-8.59, -2.25, 26.08], [-3.35, 3.5, 26.56], [-1.37, 1.38, 27.1], [-7.71, -2.33, 27.74], [-4.39, -2.17, 6.54], [-9.51, 1.2, 7.03], [-5.87, 3.45, 7.26], [-7.78, 3.71, 7.99], [-8.21, 0.15, 7.95], [-5.03, 5.21, 7.71], [-5.53, 1.62, 7.92], [-0.79, -0.31, 7.85], [-7.51, 1.91, 8.84], [-4.55, -2.78, 9.08], [-6.61, 4.86, 9.4], [-5.46, -5.52, 9.61], [-3.37, -0.29, 9.85], [-10.76, 0.05, 10.69], [-5.81, -3.63, 10.47], [-8.34, 1.63, 10.5], [-3.22, -2.09, 10.51], [-3.57, -4.04, 11.16], [-5.08, -1.74, 11.45], [-6.85, 1.0, 11.5], [-9.6, 1.03, 12.07], [-2.34, -1.74, 12.16], [-5.67, 3.43, 12.43], [-7.82, 3.74, 13.08], [-8.15, 0.02, 13.08], [-5.32, 5.35, 13.08], [-5.65, 1.63, 13.08], [-0.55, -0.29, 13.73], [-7.46, 1.98, 13.99], [-4.45, -2.69, 14.07], [-6.52, 4.75, 14.64], [-5.4, -5.46, 14.73], [-3.27, -0.29, 14.98], [-10.87, 0.02, 15.64], [-5.75, -3.7, 15.64], [-8.38, 1.63, 15.64], [-3.25, -2.09, 15.64], [-3.6, -4.02, 16.29], [-5.07, -1.74, 16.55], [-6.85, 1.03, 16.63], [-9.58, 1.03, 17.2], [-2.34, -1.74, 17.28], [-5.67, 3.43, 17.54], [-7.82, 3.74, 18.19], [-8.15, 0.02, 18.19], [-5.32, 5.35, 18.19], [-5.65, 1.63, 18.19], [-0.55, -0.29, 18.85], [-7.46, 1.98, 19.1], [-4.45, -2.69, 19.19], [-6.52, 4.75, 19.76], [-5.4, -5.46, 19.84], [-3.27, -0.29, 20.1], [-10.87, 0.02, 20.75], [-5.75, -3.7, 20.75], [-8.38, 1.63, 20.75], [-3.25, -2.09, 20.75], [-3.6, -4.02, 21.4], [-5.09, -1.77, 21.61], [-6.85, 1.01, 21.7], [-9.61, 1.06, 22.33], [-2.34, -1.71, 22.38], [-5.63, 3.42, 22.61], [-3.03, -3.71, 23.33], [-8.05, 0.06, 23.05], [-5.31, 5.36, 23.34], [-5.62, 1.65, 23.26], [-0.59, -0.3, 24.02], [-7.54, 1.81, 24.11], [-4.48, -2.71, 24.28], [-6.55, 4.63, 24.74], [-5.36, -5.56, 25.07], [-3.32, -0.27, 25.33], [-0.16, 0.24, 25.94], [-5.55, -3.61, 25.63], [-8.23, 1.44, 25.81], [-3.18, -2.11, 25.9], [-7.97, 3.15, 26.49], [-6.8, 0.48, 26.38], [-2.04, -1.75, 27.28], [-6.89, 0.3, 49.47], [-8.94, 2.11, 48.83], [-4.08, -2.28, 48.88], [-7.42, -2.42, 48.04], [-6.58, 3.22, 46.91], [-5.43, -4.26, 46.34], [-3.92, -2.38, 46.4], [-5.82, -0.69, 45.57], [-8.06, 1.35, 44.67], [-3.34, -2.9, 44.04], [-6.48, -3.43, 43.41], [-5.58, 2.28, 42.55], [-4.34, -5.22, 41.75], [-2.82, -3.36, 41.75], [-4.84, -1.56, 40.95], [-7.01, 0.42, 40.09], [-7.08, 3.62, 39.46], [-5.43, -4.35, 38.83], [-4.53, 1.36, 37.97], [-8.09, 1.3, 37.17], [-6.56, 3.16, 37.17], [-3.79, -2.48, 36.36], [-5.96, -0.5, 35.5], [-6.04, 2.69, 34.88], [-4.38, -5.28, 34.25], [-6.54, -3.29, 33.39], [-6.97, 0.3, 32.35], [-5.41, 2.12, 32.55], [-2.79, -3.38, 32.17], [-4.85, -1.53, 30.87], [-4.8, 2.1, 30.09], [-8.4, 1.26, 29.72], [-3.02, -3.44, 28.79], [-5.96, -0.61, 28.25], [-4.03, 0.99, 27.67], [-3.83, 4.02, 49.47], [-5.89, 5.84, 48.83], [-1.03, 1.44, 48.88], [-4.37, 1.3, 48.04], [-9.64, -0.5, 46.91], [-2.37, -0.54, 46.34], [-0.86, 1.34, 46.4], [-2.77, 3.03, 45.57], [-5.0, 5.07, 44.67], [-6.4, -6.62, 44.04], [-3.42, 0.3, 43.41], [-8.64, -1.44, 42.55], [-1.29, -1.5, 41.75], [-5.87, -7.08, 41.75], [-1.78, 2.17, 40.95], [-3.95, 4.15, 40.09], [-10.14, -0.1, 39.46], [-2.37, -0.63, 38.83], [-7.59, -2.36, 37.97], [-5.03, 5.02, 37.17], [-9.62, -0.56, 37.17], [-6.85, -6.21, 36.36], [-2.9, 3.22, 35.5], [-9.09, -1.03, 34.88], [-1.32, -1.56, 34.25], [-3.48, 0.43, 33.39], [-3.95, 4.06, 32.72], [-8.63, -1.45, 32.51], [-5.8, -7.11, 31.99], [-1.9, 2.32, 31.06], [-8.64, -1.89, 30.03], [-5.39, 5.03, 30.25], [-2.12, -0.12, 29.08], [-6.32, -4.45, 28.69], [-4.76, -2.36, 26.99]], "largest_force_eV_per_A": 0.016}, "notes_on_the_results": {"warnings": ["LiTaO₃'s bare levels, and so the dipole, are those of its partly filled plane, and may be far from a real surface's. So may the line-up, where the crystals hardly bond.", "The joined cell has rearranged, moving an atom of O in Sr₄P₂O by 2.9 Å, and another search could end elsewhere.", "The crystals have begun to react or mix, and the values include that. These atoms have lost at least half of their shortest bonds to their own crystal, and are bonded to the other: 2 Sr of Sr₄P₂O (from O to O)."]}, "run_times": ["structure search with the learned potential PET-MAD and D3 (230 atoms): 1,250 s on 16 vCPUs (AMD EPYC).", "r²SCAN+rVV10 potentials and edges of a bulk crystal in our DFT code, 2 runs (7 to 10 atoms): 6 to 17 s each on 16 vCPUs (AMD EPYC, Intel Xeon).", "HSE06 band edges of a bulk crystal in our DFT code, 2 runs (7 to 10 atoms): 9 to 10 s each on 16 vCPUs (AMD EPYC).", "r²SCAN+rVV10 relaxation of a slab in our DFT code, 7 runs (70 to 230 atoms): 52 to 825 s each on 16 vCPUs (AMD EPYC, Intel Xeon).", "r²SCAN+rVV10 single point of a slab in our DFT code, 7 runs (70 to 230 atoms): 46 to 340 s each on 16 vCPUs (AMD EPYC, Intel Xeon)."]}